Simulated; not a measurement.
{"material": "F-43m AlAs(110) on Cm ScAl₃N₄(010) [wurtzite (11-20)]", "family": "junctions of semiconductors and insulators", "design": {"substrate": "ScAl3N4", "film": "AlAs", "fit": 1}, "method": "One abrupt interface between two stoichiometric slabs in vacuum, at 0 K, with the film strained to the substrate. Indices are on the axes of each space group's standard setting. Each crystal was relaxed beforehand in r²SCAN+rVV10 in VASP. The learned potential PET-MAD ranked its faces and endings, and with D3 chose the arrangement, and but for magnetic metals and some other magnets set the film's thinning and inner displacements and each slab's far face, which DFT holds as they are. r²SCAN+rVV10 in our DFT code (PAW, 480 eV, dipole correction) relaxed up to 6 Å on each side of the interface, and the same atoms of each slab alone, for up to three pairs of endings. The values are those of the pair with the highest work of separation less the cost of its two cuts, which is the potential's less what the bare slabs gain in DFT. Band edges are those of the unstrained bulk crystals in HSE06, plus any spin–orbit shift from r²SCAN in VASP, lined up by the atoms' potentials in each slab's middle, and followed to the interface along any field there.", "check_against_measurements": {"summary": "The valence offsets were compared with published measurements on 103 pairs, whatever face was measured, and the conduction offsets on 40, many of them derived from measured gaps. They were 0.91 and 0.93 eV off (root mean square). Half of the valence offsets were within 0.38 eV, but 19 missed by over 1 eV, and the worst by 3.9 eV. Sorted afterwards, those with a face that is said to be made neutral by a partly filled plane, or with a warning of a field, did no better than predicting no change, and those with a gap of over 6 eV were about 1.2 eV off. The work and the dipole are unchecked. About a fifth of the library was added after this comparison: most of its magnets, ordered alloys and semimetals, every crystal of over 24 atoms, and those with Pr, Nd or a noble gas.", "properties": {"valence offset": {"bar": "missed, with a mean error in a change of 0.92 eV, against a bar of 0.35 and 1.76 for predicting no change", "least_change_taken_as_resolved": "0.95 eV"}, "conduction offset": {"bar": "missed, with a mean error in a change of 0.70 eV, against a bar of 0.35 and 1.42 for predicting no change", "least_change_taken_as_resolved": "0.95 eV"}}}, "known_limit": "Our DFT code often warns that a k-mesh, which is shifted off Γ, lacks the crystal's symmetry. For 107 bulk crystals with that warning, the HSE06 gaps were within 0.1 eV of VASP's. Its effect on the slabs is untested.", "warnings": ["ScAl₃N₄ is a small ordered cell, which stands for a crystal whose mixed atoms are usually disordered. Its gap and band edges may differ from a random one's by a few tenths of an eV.", "Nothing tests how far the two crystals would react in time, or whether this interface could be grown. Other faces, endings or oxygen contents can give very different values."], "caution": "Some of these results are doubtful; see the notes after them.", "substrate": {"formula": "ScAl3N4", "space_group": "Cm", "lattice_lengths_A": [11.554, 3.202, 5.592], "face": "(010)", "cells_in_the_ending": 1, "outer_planes_before_relaxing": "ScAl₃N₄, ScAl₃N₄ at 1.6 Å", "on_the_relaxed_bare_face": "each element's outermost atom lies at a depth of 0.0 Å for Sc, 0.1 Å for N and 0.4 Å for Al", "hse06_gap_eV": 5.04, "r2scan_rvv10_gap_without_spin_orbit_coupling_eV": 4.23, "spin_orbit_coupling_included": false, "bare_ionisation_energy_eV": 6.02, "bare_electron_affinity_eV": 0.98}, "film": {"formula": "AlAs", "space_group": "F-43m", "lattice_lengths_A": [5.667, 5.667, 5.667], "face": "(110)", "cells_in_the_ending": 1, "outer_planes_before_relaxing": "AlAs, AlAs at 2.0 Å", "on_the_relaxed_bare_face": "each element's outermost atom lies at a depth of 0.0 Å for As and 0.7 Å for Al", "note": "The lattice lengths are the unstrained crystal's, and the bare levels the strained film's.", "hse06_gap_eV": 1.98, "r2scan_rvv10_gap_without_spin_orbit_coupling_eV": 1.76, "spin_orbit_coupling_included": true, "bare_ionisation_energy_eV": 5.73, "bare_electron_affinity_eV": 3.75}, "fit": "5 cells of AlAs(110) on 2 of ScAl₃N₄(010), with [001] along [001], in 113.1 Å² and 282 atoms; the film is strained by +0.9% and −1.3% in the plane and +0.4% along its normal", "values": {"valence_offset_eV": 1.69, "conduction_offset_eV": -1.37, "work_of_separation_J_per_m2": 1.34, "shortest_distance_across_A": 1.86, "interface_dipole_eV": 1.4, "alignment": "straddling (type I), with the lower conduction edge in AlAs and the higher valence edge in AlAs"}, "standard_errors": {}, "definitions": {"valence_offset_eV": "The film's valence edge less the substrate's.", "conduction_offset_eV": "The film's conduction edge less the substrate's.", "work_of_separation_J_per_m2": "The energy to part the interface into two relaxed slabs, with the film still strained.", "shortest_distance_across_A": "The shortest distance between an atom of the substrate and one of the film.", "interface_dipole_eV": "How far joining raises the film's levels against the substrate's, from where a common vacuum level puts them."}, "search": ["the learned potential PET-MAD, with D3's dispersion, relaxed 32 placings, and has a work of separation of 1.48 J/m² for this one", "ScAl₃N₄ ends, before relaxing and in one cell of its face, in ScAl₃N₄, ScAl₃N₄ at 1.6 Å", "AlAs ends, before relaxing and in one cell of its face, in AlAs, AlAs at 2.0 Å", "ScAl₃N₄'s indices are on its ordered cell's axes, and its (010) is the (11-20) face of its parent wurtzite"], "other_endings": [], "bonding": "shortest distance across 1.86 Å (Al–N, the film's atom first); contacts within 1.17 times their covalent radii and 0.7 Å of both atoms' shortest: Al–N 5.3 per nm² at 1.86–2.00 Å, As–Al 4.4 per nm² at 2.52–2.81 Å, Al–Al 1.8 per nm² at 2.52–2.60 Å, As–Sc 4.4 per nm² at 2.57–3.27 Å", "structure": {"cell_A": [[5.592, 0.0, 0.0], [0.001, 20.222, 0.0], [0.0, 0.0, 50.4]], "symbols": "Sc Al Al Al N N N N Sc Al Al Al N N N N Sc Al Al Al N N N N Sc Al Al Al N N N N Sc Al Al Al N N N N Sc Al Al Al N N N N Sc Al Al Al N N N N Sc Al Al Al N N N N Sc Al Al Al N N N N Sc Al Al Al N N N N Sc Al Al Al N N N N Sc Al Al Al N N N N Sc Al Al Al N N N N Sc Al Al Al N N N N Sc Al Al Al N N N N Sc Al Al Al N N N N Sc Al Al Al N N N N Sc Al Al Al N N N N Sc Al Al Al N N N N Sc Al Al Al N N N N Sc Al Al Al N N N N Sc Al Al Al N N N N Sc Al Al Al N N N N Sc Al Al Al N N N N Al As Al As Al As Al As Al As Al As Al As Al As Al As Al As Al As Al As Al As Al As Al As Al As Al As Al As Al As Al As Al As Al As Al As Al As Al As Al As Al As Al As Al As Al As Al As Al As Al As Al As Al As Al As Al As Al As Al As Al As Al As Al As Al As Al As Al As", "substrate_atoms": 192, "positions_from_the_learned_potential_A": [[2.72, 4.99, 7.36], [4.48, 2.71, 7.94], [3.01, 0.13, 7.81], [4.41, 7.66, 7.85], [4.64, 4.47, 7.65], [2.86, 1.93, 7.73], [4.55, 9.41, 7.44], [2.78, 6.93, 7.72], [0.03, 10.06, 9.04], [1.87, 7.6, 9.18], [5.57, 5.1, 9.14], [1.83, 2.55, 9.18], [2.0, 9.51, 9.18], [0.0, 7.06, 9.19], [1.73, 4.41, 9.06], [0.01, 2.03, 9.24], [2.77, 5.04, 10.72], [4.69, 2.62, 10.83], [2.84, 0.04, 10.78], [4.64, 7.6, 10.81], [4.78, 4.52, 10.78], [2.82, 2.01, 10.79], [4.58, 9.48, 10.72], [2.78, 7.12, 10.8], [0.0, 10.11, 12.37], [1.91, 7.68, 12.37], [0.04, 5.11, 12.37], [1.86, 2.54, 12.37], [2.0, 9.58, 12.37], [0.04, 7.07, 12.37], [1.76, 4.41, 12.37], [0.0, 2.08, 12.37], [2.8, 5.05, 13.97], [4.7, 2.63, 13.97], [2.83, 0.05, 13.97], [4.66, 7.6, 13.97], [4.79, 4.53, 13.97], [2.84, 2.01, 13.97], [4.55, 9.47, 13.97], [2.8, 7.13, 13.97], [0.0, 10.11, 15.57], [1.91, 7.68, 15.57], [0.04, 5.11, 15.57], [1.86, 2.54, 15.57], [2.0, 9.58, 15.57], [0.04, 7.07, 15.57], [1.76, 4.41, 15.57], [0.0, 2.08, 15.57], [2.8, 5.05, 17.17], [4.7, 2.63, 17.17], [2.83, 0.05, 17.17], [4.66, 7.6, 17.17], [4.79, 4.53, 17.17], [2.84, 2.01, 17.17], [4.55, 9.47, 17.17], [2.8, 7.13, 17.17], [0.0, 10.11, 18.77], [1.91, 7.68, 18.77], [0.04, 5.11, 18.77], [1.86, 2.54, 18.77], [2.0, 9.58, 18.77], [0.04, 7.07, 18.77], [1.76, 4.41, 18.77], [0.0, 2.08, 18.77], [2.79, 5.07, 20.38], [4.7, 2.63, 20.32], [2.85, 0.03, 20.35], [4.65, 7.63, 20.37], [4.78, 4.53, 20.34], [2.84, 2.0, 20.36], [4.56, 9.5, 20.44], [2.79, 7.14, 20.38], [5.53, 10.1, 22.1], [1.88, 7.68, 21.94], [0.01, 5.1, 21.91], [1.85, 2.56, 21.88], [1.94, 9.58, 21.96], [0.0, 7.08, 22.01], [1.75, 4.42, 22.02], [0.02, 2.05, 21.9], [2.73, 5.04, 23.7], [4.66, 2.53, 23.44], [2.92, 0.0, 23.52], [4.6, 7.6, 23.61], [4.67, 4.41, 23.4], [2.84, 1.92, 23.51], [4.44, 9.47, 23.79], [2.77, 7.12, 23.55], [5.23, 10.1, 25.54], [1.79, 7.7, 25.01], [5.56, 4.97, 24.88], [1.7, 2.58, 24.8], [1.62, 9.6, 25.04], [0.09, 6.86, 25.12], [1.57, 4.29, 25.17], [0.05, 1.84, 24.98], [2.72, 15.1, 7.36], [4.48, 12.82, 7.94], [3.01, 10.24, 7.81], [4.41, 17.77, 7.85], [4.64, 14.58, 7.65], [2.86, 12.04, 7.73], [4.55, 19.52, 7.44], [2.78, 17.04, 7.72], [0.03, 20.17, 9.04], [1.87, 17.71, 9.18], [5.57, 15.21, 9.14], [1.83, 12.66, 9.18], [2.01, 19.63, 9.18], [0.0, 17.17, 9.19], [1.73, 14.52, 9.06], [0.01, 12.14, 9.24], [2.77, 15.15, 10.72], [4.69, 12.73, 10.83], [2.84, 10.15, 10.78], [4.64, 17.71, 10.81], [4.78, 14.63, 10.78], [2.82, 12.12, 10.79], [4.58, 19.59, 10.72], [2.78, 17.23, 10.8], [0.0, 20.22, 12.37], [1.91, 17.79, 12.37], [0.04, 15.22, 12.37], [1.86, 12.66, 12.37], [2.0, 19.69, 12.37], [0.04, 17.18, 12.37], [1.76, 14.53, 12.37], [0.0, 12.19, 12.37], [2.8, 15.17, 13.97], [4.7, 12.74, 13.97], [2.83, 10.16, 13.97], [4.66, 17.71, 13.97], [4.79, 14.64, 13.97], [2.84, 12.12, 13.97], [4.55, 19.58, 13.97], [2.8, 17.25, 13.97], [0.0, 20.22, 15.57], [1.91, 17.79, 15.57], [0.04, 15.22, 15.57], [1.86, 12.66, 15.57], [2.0, 19.69, 15.57], [0.04, 17.18, 15.57], [1.76, 14.53, 15.57], [0.0, 12.19, 15.57], [2.8, 15.17, 17.17], [4.7, 12.74, 17.17], [2.83, 10.16, 17.17], [4.66, 17.71, 17.17], [4.79, 14.64, 17.17], [2.84, 12.12, 17.17], [4.55, 19.58, 17.17], [2.8, 17.25, 17.17], [0.0, 20.22, 18.77], [1.91, 17.79, 18.77], [0.04, 15.22, 18.77], [1.86, 12.66, 18.77], [2.0, 19.69, 18.77], [0.04, 17.18, 18.77], [1.76, 14.53, 18.77], [0.0, 12.19, 18.77], [2.77, 15.14, 20.41], [4.69, 12.72, 20.35], [2.82, 10.16, 20.37], [4.65, 17.7, 20.33], [4.77, 14.63, 20.36], [2.82, 12.13, 20.38], [4.57, 19.56, 20.38], [2.81, 17.22, 20.35], [0.06, 20.21, 21.92], [1.92, 17.75, 21.91], [5.58, 15.21, 21.93], [1.82, 12.67, 21.93], [2.04, 19.65, 21.98], [0.06, 17.17, 21.93], [1.72, 14.55, 22.09], [5.56, 12.18, 21.97], [2.63, 15.12, 23.81], [4.66, 12.75, 23.52], [2.72, 10.16, 23.56], [4.68, 17.75, 23.43], [4.61, 14.68, 23.5], [2.82, 12.13, 23.51], [4.65, 19.6, 23.58], [2.86, 17.2, 23.48], [0.14, 20.02, 25.2], [2.06, 17.7, 25.07], [5.42, 15.49, 24.97], [1.79, 12.62, 24.97], [2.23, 19.59, 25.23], [0.17, 17.37, 25.07], [1.2, 14.39, 25.4], [0.01, 12.07, 25.05], [4.52, 5.97, 42.36], [3.38, 7.99, 43.04], [2.17, 7.99, 40.9], [0.77, 5.96, 40.79], [4.93, 5.97, 38.78], [3.53, 7.99, 38.82], [2.15, 7.99, 36.79], [0.76, 5.97, 36.79], [4.95, 5.97, 34.78], [3.56, 7.99, 34.78], [2.15, 7.99, 32.77], [0.76, 5.97, 32.77], [4.93, 5.92, 30.8], [3.64, 8.01, 30.86], [2.09, 8.08, 29.05], [0.86, 6.03, 28.91], [5.17, 6.5, 26.94], [3.3, 7.89, 27.0], [4.52, 10.01, 42.36], [3.38, 12.03, 43.04], [2.17, 12.03, 40.9], [0.77, 10.01, 40.79], [4.93, 10.01, 38.78], [3.53, 12.04, 38.82], [2.15, 12.03, 36.79], [0.76, 10.01, 36.79], [4.95, 10.01, 34.78], [3.56, 12.03, 34.78], [2.15, 12.03, 32.77], [0.76, 10.01, 32.77], [4.96, 10.04, 30.77], [3.56, 12.02, 30.81], [2.01, 12.07, 28.97], [0.64, 10.04, 28.6], [2.36, 10.02, 26.69], [3.28, 12.19, 26.93], [4.52, 14.06, 42.36], [3.38, 16.08, 43.04], [2.17, 16.08, 40.9], [0.77, 14.05, 40.79], [4.93, 14.06, 38.78], [3.53, 16.08, 38.82], [2.15, 16.08, 36.79], [0.76, 14.06, 36.79], [4.95, 14.06, 34.78], [3.56, 16.08, 34.78], [2.15, 16.08, 32.77], [0.76, 14.06, 32.77], [4.88, 14.07, 30.81], [3.51, 16.08, 30.73], [2.11, 15.95, 28.73], [0.59, 14.03, 28.77], [5.51, 13.33, 26.48], [3.32, 16.06, 26.62], [4.52, 18.1, 42.36], [3.38, 20.12, 43.04], [2.17, 20.12, 40.9], [0.77, 18.1, 40.79], [4.93, 18.1, 38.78], [3.53, 20.12, 38.82], [2.15, 20.12, 36.79], [0.76, 18.1, 36.79], [4.95, 18.1, 34.78], [3.56, 20.12, 34.78], [2.15, 20.12, 32.77], [0.76, 18.1, 32.77], [4.95, 18.07, 30.76], [3.62, 20.13, 30.75], [2.19, 20.08, 28.79], [0.79, 18.05, 28.73], [4.94, 17.75, 26.8], [3.47, 20.01, 26.68], [4.52, 1.92, 42.36], [3.38, 3.94, 43.04], [2.17, 3.94, 40.9], [0.77, 1.92, 40.79], [4.93, 1.92, 38.78], [3.53, 3.95, 38.82], [2.15, 3.94, 36.79], [0.76, 1.92, 36.79], [4.95, 1.92, 34.78], [3.56, 3.94, 34.78], [2.15, 3.94, 32.77], [0.76, 1.92, 32.77], [5.03, 1.95, 30.7], [3.55, 3.91, 30.72], [2.28, 4.04, 28.62], [0.87, 1.92, 28.61], [4.93, 2.17, 26.68], [3.94, 4.3, 26.83]], "relaxed_positions_A": [[2.72, 4.99, 7.36], [4.48, 2.71, 7.94], [3.01, 0.13, 7.81], [4.41, 7.66, 7.85], [4.64, 4.47, 7.65], [2.86, 1.93, 7.73], [4.55, 9.41, 7.44], [2.78, 6.93, 7.72], [0.03, 10.06, 9.04], [1.87, 7.6, 9.18], [5.57, 5.1, 9.14], [1.83, 2.55, 9.18], [2.0, 9.51, 9.18], [0.0, 7.06, 9.19], [1.73, 4.41, 9.06], [0.01, 2.03, 9.24], [2.77, 5.04, 10.72], [4.69, 2.62, 10.83], [2.84, 0.04, 10.78], [4.64, 7.6, 10.81], [4.78, 4.52, 10.78], [2.82, 2.01, 10.79], [4.58, 9.48, 10.72], [2.78, 7.12, 10.8], [0.0, 10.11, 12.37], [1.91, 7.68, 12.37], [0.04, 5.11, 12.37], [1.86, 2.54, 12.37], [2.0, 9.58, 12.37], [0.04, 7.07, 12.37], [1.76, 4.41, 12.37], [0.0, 2.08, 12.37], [2.8, 5.05, 13.97], [4.7, 2.63, 13.97], [2.83, 0.05, 13.97], [4.66, 7.6, 13.97], [4.79, 4.53, 13.97], [2.84, 2.01, 13.97], [4.55, 9.47, 13.97], [2.8, 7.13, 13.97], [0.0, 10.11, 15.57], [1.91, 7.68, 15.57], [0.04, 5.11, 15.57], [1.86, 2.54, 15.57], [2.0, 9.58, 15.57], [0.04, 7.07, 15.57], [1.76, 4.41, 15.57], [0.0, 2.08, 15.57], [2.8, 5.05, 17.17], [4.7, 2.63, 17.17], [2.83, 0.05, 17.17], [4.66, 7.6, 17.17], [4.79, 4.53, 17.17], [2.84, 2.01, 17.17], [4.55, 9.47, 17.17], [2.8, 7.13, 17.17], [0.0, 10.11, 18.77], [1.91, 7.68, 18.77], [0.04, 5.11, 18.77], [1.86, 2.54, 18.77], [2.0, 9.58, 18.77], [0.04, 7.07, 18.77], [1.76, 4.41, 18.77], [0.0, 2.08, 18.77], [2.79, 5.05, 20.4], [4.7, 2.63, 20.34], [2.85, 0.06, 20.33], [4.65, 7.62, 20.39], [4.78, 4.54, 20.35], [2.84, 2.03, 20.35], [4.57, 9.5, 20.44], [2.79, 7.14, 20.38], [5.53, 10.05, 22.14], [1.89, 7.64, 21.98], [0.01, 5.1, 21.94], [1.84, 2.57, 21.9], [1.95, 9.56, 21.98], [0.01, 7.09, 22.03], [1.75, 4.45, 22.02], [0.01, 2.05, 21.9], [2.73, 4.97, 23.77], [4.64, 2.52, 23.47], [2.77, 0.01, 23.45], [4.62, 7.54, 23.67], [4.69, 4.41, 23.42], [2.8, 1.95, 23.45], [4.44, 9.43, 23.83], [2.78, 7.08, 23.58], [5.24, 10.07, 25.58], [1.81, 7.65, 25.06], [5.58, 4.86, 24.94], [1.69, 2.44, 24.86], [1.63, 9.56, 25.09], [0.13, 6.78, 25.16], [1.6, 4.17, 25.21], [-0.04, 1.88, 25.02], [2.72, 15.1, 7.36], [4.48, 12.82, 7.94], [3.01, 10.24, 7.81], [4.41, 17.77, 7.85], [4.64, 14.58, 7.65], [2.86, 12.04, 7.73], [4.55, 19.52, 7.44], [2.78, 17.04, 7.72], [0.03, 20.17, 9.04], [1.87, 17.71, 9.18], [5.57, 15.21, 9.14], [1.83, 12.66, 9.18], [2.01, 19.63, 9.18], [0.0, 17.17, 9.19], [1.73, 14.52, 9.06], [0.01, 12.14, 9.24], [2.77, 15.15, 10.72], [4.69, 12.73, 10.83], [2.84, 10.15, 10.78], [4.64, 17.71, 10.81], [4.78, 14.63, 10.78], [2.82, 12.12, 10.79], [4.58, 19.59, 10.72], [2.78, 17.23, 10.8], [0.0, 20.22, 12.37], [1.91, 17.79, 12.37], [0.04, 15.22, 12.37], [1.86, 12.66, 12.37], [2.0, 19.69, 12.37], [0.04, 17.18, 12.37], [1.76, 14.53, 12.37], [0.0, 12.19, 12.37], [2.8, 15.17, 13.97], [4.7, 12.74, 13.97], [2.83, 10.16, 13.97], [4.66, 17.71, 13.97], [4.79, 14.64, 13.97], [2.84, 12.12, 13.97], [4.55, 19.58, 13.97], [2.8, 17.25, 13.97], [0.0, 20.22, 15.57], [1.91, 17.79, 15.57], [0.04, 15.22, 15.57], [1.86, 12.66, 15.57], [2.0, 19.69, 15.57], [0.04, 17.18, 15.57], [1.76, 14.53, 15.57], [0.0, 12.19, 15.57], [2.8, 15.17, 17.17], [4.7, 12.74, 17.17], [2.83, 10.16, 17.17], [4.66, 17.71, 17.17], [4.79, 14.64, 17.17], [2.84, 12.12, 17.17], [4.55, 19.58, 17.17], [2.8, 17.25, 17.17], [0.0, 20.22, 18.77], [1.91, 17.79, 18.77], [0.04, 15.22, 18.77], [1.86, 12.66, 18.77], [2.0, 19.69, 18.77], [0.04, 17.18, 18.77], [1.76, 14.53, 18.77], [0.0, 12.19, 18.77], [2.76, 15.11, 20.45], [4.69, 12.71, 20.37], [2.82, 10.16, 20.39], [4.64, 17.7, 20.34], [4.77, 14.61, 20.36], [2.8, 12.13, 20.39], [4.56, 19.57, 20.35], [2.8, 17.18, 20.33], [0.02, 20.19, 21.95], [1.89, 17.76, 21.89], [5.55, 15.21, 21.97], [1.81, 12.66, 21.97], [1.99, 19.64, 21.84], [0.02, 17.15, 21.93], [1.7, 14.53, 22.12], [5.55, 12.15, 21.98], [2.59, 15.15, 23.88], [4.65, 12.73, 23.56], [2.72, 10.13, 23.61], [4.6, 17.75, 23.45], [4.58, 14.66, 23.53], [2.8, 12.1, 23.53], [4.48, 19.58, 23.48], [2.79, 17.16, 23.45], [-0.08, 20.04, 25.15], [1.91, 17.85, 24.95], [5.36, 15.5, 25.04], [1.76, 12.61, 24.99], [1.8, 19.63, 24.85], [0.07, 17.35, 25.09], [1.14, 14.36, 25.43], [-0.0, 12.04, 25.08], [4.64, 5.98, 42.46], [3.5, 7.99, 43.14], [2.29, 7.99, 41.01], [0.89, 5.97, 40.89], [5.05, 5.98, 38.88], [3.65, 8.0, 38.92], [2.27, 8.0, 36.89], [0.88, 5.97, 36.89], [5.07, 5.97, 34.88], [3.68, 8.0, 34.88], [2.27, 8.0, 32.87], [0.88, 5.97, 32.87], [5.06, 5.93, 30.89], [3.75, 8.02, 30.95], [2.21, 8.09, 29.12], [0.97, 6.06, 28.97], [5.24, 6.42, 26.99], [3.41, 7.89, 27.03], [4.64, 10.02, 42.46], [3.5, 12.04, 43.14], [2.29, 12.04, 41.01], [0.89, 10.02, 40.89], [5.05, 10.02, 38.88], [3.65, 12.04, 38.92], [2.27, 12.04, 36.89], [0.88, 10.02, 36.89], [5.07, 10.02, 34.88], [3.68, 12.04, 34.88], [2.27, 12.04, 32.87], [0.88, 10.02, 32.87], [5.07, 10.04, 30.86], [3.66, 12.03, 30.89], [2.09, 12.07, 29.04], [0.72, 10.03, 28.67], [2.39, 9.98, 26.73], [3.28, 12.18, 26.95], [4.64, 14.06, 42.46], [3.5, 16.08, 43.14], [2.29, 16.08, 41.01], [0.89, 14.06, 40.89], [5.05, 14.06, 38.88], [3.65, 16.09, 38.92], [2.27, 16.08, 36.89], [0.88, 14.06, 36.89], [5.07, 14.06, 34.88], [3.68, 16.08, 34.88], [2.27, 16.08, 32.87], [0.88, 14.06, 32.87], [5.0, 14.07, 30.9], [3.63, 16.07, 30.83], [2.2, 15.93, 28.81], [0.65, 14.0, 28.82], [5.48, 13.31, 26.53], [3.31, 16.11, 26.65], [4.64, 18.11, 42.46], [3.5, 20.13, 43.14], [2.29, 20.13, 41.01], [0.89, 18.1, 40.89], [5.05, 18.11, 38.88], [3.65, 20.13, 38.92], [2.28, 20.13, 36.89], [0.88, 18.11, 36.89], [5.07, 18.11, 34.88], [3.68, 20.13, 34.88], [2.28, 20.13, 32.87], [0.88, 18.11, 32.87], [5.08, 18.08, 30.82], [3.72, 20.13, 30.9], [2.31, 20.09, 28.9], [0.92, 18.01, 28.8], [4.94, 17.82, 26.9], [3.88, 20.14, 27.13], [4.64, 1.93, 42.46], [3.5, 3.95, 43.14], [2.29, 3.95, 41.01], [0.89, 1.93, 40.89], [5.05, 1.93, 38.88], [3.65, 3.95, 38.92], [2.27, 3.95, 36.89], [0.88, 1.93, 36.89], [5.07, 1.93, 34.88], [3.68, 3.95, 34.88], [2.27, 3.95, 32.87], [0.88, 1.93, 32.87], [5.16, 1.94, 30.77], [3.69, 3.94, 30.85], [2.42, 4.07, 28.75], [1.06, 2.0, 28.74], [5.06, 2.1, 26.84], [4.03, 4.27, 26.91]], "largest_force_eV_per_A": 0.017}, "notes_on_the_results": {"warnings": ["The joined cell has rearranged, moving an atom of Al in AlAs by 2.7 Å, and another search could end elsewhere."]}, "run_times": ["structure search with the learned potential PET-MAD and D3 (282 atoms): 545 s on 16 vCPUs (Intel Xeon).", "r²SCAN+rVV10 potentials and edges of a bulk crystal in our DFT code, 2 runs (2 to 8 atoms): 4 s each on 16 vCPUs (AMD EPYC).", "HSE06 band edges of a bulk crystal in our DFT code, 2 runs (2 to 8 atoms): 6 to 8 s each on 16 vCPUs (AMD EPYC).", "r²SCAN+rVV10 relaxation of a slab in our DFT code, 3 runs (90 to 282 atoms): 103 to 2,392 s each on 16 vCPUs (AMD EPYC).", "r²SCAN+rVV10 single point of a slab in our DFT code, 3 runs (90 to 282 atoms): 77 to 385 s each on 16 vCPUs (AMD EPYC)."]}